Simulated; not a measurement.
{"property": "ideal tensile strength", "host": "TaAl3", "host_structure": "D0₂₂", "load": "tension along [1 0 1]", "series": ["Ideal strengths of D0₂₂ TaAl3", "The ideal strength of D0₂₂ crystals in tension along [1 0 1]"], "definition": "The crystal is stretched along [1 0 1], which is z, with its atoms and the other five stresses relaxed. The x axis is along [0 1 0]. The ideal strength is the first peak of the true stress against the engineering strain, along a path that keeps the cell's periodicity and the symmetry that the load leaves. It is an upper bound for a crystal with no defects, and real ones usually fail far below it.", "method": "r²SCAN, PBEsol and RPBE each relaxed the crystal and followed its own path, in VASP 6.6.1 (a patched build), in a cell of 4 atoms with 3,087 k-points and Methfessel–Paxton smearing of 0.2 eV. All values are from plane waves to 600 eV and the PAW datasets Ta_sv_GW and Al. Stresses were corrected for the basis's Pulay stress. An optimiser of ours relaxed whatever the load's symmetry leaves free, until what was left should change the stress by about 1% or 0.02 GPa, though a point, even the peak, can be some 6% high where the crystal is about to give way. The highest point was then nudged, within that symmetry, and relaxed again more tightly. A fall of under 2% or 0.12 GPa isn't counted as a peak. The peak is the highest calculated point, so its strain can be off by half a step, and its stress can be about 2% low. The runs had no spin, and at the highest stress a start from parallel moments found no lower state. r²SCAN's path was tested near its highest stress, and further back if it was unstable there. The test took the phonons by finite displacements (Phonopy), at the 8 wavevectors of a supercell of 32 atoms with 128 k-points, and long waves in every direction from the elastic constants under that stress. It misses instabilities at other wavevectors, and any that has healed by that strain. Wavevectors are in the conventional cell's reciprocal vectors. There is no spin–orbit coupling, zero-point motion or temperature.", "known_errors": "On the cases calculated so far, the main method missed its check against published measurements, most of them taken from abstracts or at second hand: the limit in tension should be at least the strength of the best whiskers, nanowires and sheets, and was 2.4 times that at the median of 31 axes. But it was over 10% below in 5, mostly fcc metals along [1 1 0], whose measurements are themselves doubtful. Over all, the order was right in 84% of the pairs whose measurements differ by over 30%. In a sample of cases, a finer k-mesh with less smearing moved most peaks by under 1%, but several metals' by up to 7%. Where a curve pauses, the mesh can also decide whether that pause counts as the first peak, and so change the value severalfold. Single points in a second code, our DFT code, on the same structures gave most peak stresses within 2%, and all over 1 GPa within 6%. A metal's first slope is less certain than its peak. ", "peak_stress_GPa": {"r2SCAN": 21.2, "PBEsol": 19.2, "RPBE": 17.4}, "agreement": "The methods span 3.8 GPa, or 20% of their mean size.", "strain_at_the_peak_percent": {"r2SCAN": 15.0, "PBEsol": 15.0, "RPBE": 15.0}, "how_the_path_ends": {"r2SCAN, PBEsol and RPBE": "The stress passes through a smooth peak."}, "earlier_instability": "In r²SCAN no tested phonon or long wave is clearly unstable at a strain of 12.5%, where the stress is 97% of its highest.", "peak_stress_over_modulus_under_this_load_r2SCAN": 0.076, "unstrained_crystal": {"space_group": "I4/mmm (139)", "conventional_cell_to_which_the_indices_refer": {"r2SCAN": {"a_ang": 3.833, "c_ang": 8.496}, "PBEsol": {"a_ang": 3.83, "c_ang": 8.503}, "RPBE": {"a_ang": 3.882, "c_ang": 8.61}}, "modulus_under_this_load_from_the_elastic_constants_r2SCAN_GPa": 278, "the_same_from_a_parabola_through_the_path's_first_three_points_r2SCAN_GPa": 277, "structure_r2SCAN": {"cell_ang": [[1.916, 3.494, 3.084], [-1.916, 0.0, 4.66], [1.916, -3.494, -3.084]], "atoms_ang": ["Ta 0.000 0.000 0.000", "Al 0.000 1.747 3.872", "Al 1.916 0.873 1.936", "Al 0.000 -0.873 2.724"]}}, "path_r2SCAN": {"columns": ["strain_percent", "stress_GPa", "energy_meV_per_atom", "volume_change_percent", "strain_along_x_percent", "strain_along_y_percent", "the_Ta–Al_bond_that_stretches_most_ang"], "rows": ["0.0 | 0.01 | 0.0 | 0.0 | 0.0 | 0.0 | 2.861", "1.0 | 2.69 | 1.3 | 0.7 | -0.2 | -0.1 | 2.888", "2.5 | 6.37 | 8.0 | 1.6 | -0.5 | -0.3 | 2.931", "5.0 | 11.6 | 29.8 | 3.3 | -1.1 | -0.5 | 3.005", "7.5 | 15.7 | 62.5 | 4.9 | -1.7 | -0.7 | 3.083", "10.0 | 18.6 | 103.3 | 6.5 | -2.4 | -0.8 | 3.167", "12.5 | 20.5 | 149.3 | 7.9 | -3.3 | -0.9 | 3.256", "15.0 | 21.2 | 197.9 | 9.0 | -4.5 | -0.7 | 3.352", "17.5 | 21.2 | 246.6 | 10.0 | -6.0 | -0.3 | 3.449", "20.0 | 19.6 | 292.9 | 10.4 | -8.4 | 0.5 | 3.545"]}, "tests_of_stability_r2SCAN": {"columns": ["strain_percent", "lowest_phonon", "stiffness_of_the_softest_long_wave_GPa"], "rows": ["12.5 | 1.11 THz at q = (0.5, 0.5, 0) | 21.8"]}, "path_PBEsol_strain_percent_and_stress_GPa": "0.0 -0.01; 1.0 2.55; 2.5 6.02; 5.0 10.9; 7.5 14.7; 10.0 17.3; 12.5 18.8; 15.0 19.2; 17.5 18.7", "path_RPBE_strain_percent_and_stress_GPa": "0.0 0.01; 1.0 2.34; 2.5 5.52; 5.0 9.97; 7.5 13.4; 10.0 15.7; 12.5 17.0; 15.0 17.4; 17.5 17.0", "at_the_highest_stress_r2SCAN": {"space_group": "C2/m (12)", "stresses_xx_yy_zz_yz_xz_xy_GPa_tension_positive": [0.01, 0.0, 21.2, -0.01, 0.0, 0.0], "bonds_in_the_cell_with_their_lengths_unstrained_and_here_ang": ["2 Ta–Al: 2.86 to 3.35", "2 Al–Al: 2.86 to 3.26", "4 Al–Al: 2.86 to 3.00", "4 Ta–Al: 2.86 to 2.94", "2 Al–Al: 2.71 to 2.78", "4 Ta–Al: 2.71 to 2.72", "2 Ta–Al: 2.86 to 2.85", "2 Al–Al: 2.86 to 2.85", "2 Al–Al: 2.71 to 2.66"], "structure": {"cell_ang": [[1.829, 3.47, 3.327], [-1.829, 0.0, 5.359], [1.829, -3.47, -3.327]], "atoms_ang": ["Ta 0.000 0.000 0.000", "Al 0.000 1.735 4.343", "Al 1.829 0.887 2.127", "Al 0.000 -0.887 3.232"]}}, "run_times": ["r²SCAN relaxation of the crystal, in VASP (4 atoms): 631 s on 16 vCPUs (AMD EPYC).", "r²SCAN relaxations along the path, in VASP, 3 runs (4 atoms): 713 to 1,414 s each on 16 vCPUs (AMD EPYC, Intel Xeon).", "r²SCAN single point at the peak, and a trial of moments, in VASP (4 atoms): 1,075 s on 16 vCPUs (AMD EPYC).", "r²SCAN phonons and stiffness of the unstrained crystal, in VASP (32 atoms): 1,838 s on 32 vCPUs (Intel Xeon).", "r²SCAN phonons and stiffness of the strained crystal, in VASP (32 atoms): 5,663 s on 32 vCPUs (AMD EPYC).", "PBEsol relaxation of the crystal, in VASP (4 atoms): 64 s on 16 vCPUs (AMD EPYC).", "PBEsol relaxations along the path, in VASP (4 atoms): 1,112 s on 16 vCPUs (AMD EPYC).", "RPBE relaxation of the crystal, in VASP (4 atoms): 93 s on 16 vCPUs (AMD EPYC).", "RPBE relaxations along the path, in VASP (4 atoms): 1,291 s on 16 vCPUs (AMD EPYC)."]}